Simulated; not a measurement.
{"series": "Adsorption of TiCl4 on monoclinic HfO₂(001)", "what_changes": "how the surface is ended", "about": "These values are gathered from the members' own records, and the series may have further members that aren't given here. A pair of members is compared in the methods that have both. The methods disagree on it if two put it in opposite orders, each by more than any stated margin, and it's otherwise too close to tell if one is within that margin. Signs are counted likewise. A percentage is null where the mean size is within the margin. Agreement between methods doesn't show that they're right.", "quantities": [{"quantity": "adsorption energy, in eV", "methods_and_checks": ["Plane-wave PAW DFT, with one adsorbate in a periodic slab's cell. A learned potential proposed the poses, r²SCAN+rVV10 relaxed the best, and the other functionals took its lowest structure, which they relaxed again on metals and left as it was elsewhere, so another form may be lower in them. Each value is for the lowest structure found in which the adsorbate stays whole, counted from the clean slab and the free adsorbate, and is negative for binding. A member that reacted in every start, or in effect in its lowest structure, is missing. Reactions weren't searched for and no barrier was calculated, so a member with no remark on a lower product may be only metastable too. Members can also differ in their cell, as each one's coverage shows, and unlike surfaces in their slab's thickness and in how fully they're ended."], "members": [{"member": "bare monoclinic HfO₂(001)", "note": "0.9 per nm²; Ti bonded to the surface's O at 1.75 Å; counted from a metastable form of the clean slab; the search also met a lower product of a reaction, at -4.24 eV in r²SCAN+rVV10; its class is unchecked against measurements", "r²SCAN+rVV10": -3.0, "rev-vdW-DF2": -2.4, "RPBE-D3": -2.03, "HSE06-D3": -3.27, "ωB97M-V": -3.14}, {"member": "fluorinated monoclinic HfO₂(001), with 7.6 bridging F per nm²", "note": "0.9 per nm²; Ti bonded to the surface's O at 1.90 Å; counted from a metastable form of the clean slab; its class is unchecked against measurements", "r²SCAN+rVV10": -2.08, "rev-vdW-DF2": -1.66, "RPBE-D3": -1.38, "HSE06-D3": -2.26, "ωB97M-V": -2.2}, {"member": "aminated monoclinic HfO₂(001), with 3.8 bridging NH₂ and 3.8 bridging OH per nm²", "note": "0.9 per nm²; Ti bonded to the surface's O at 1.88 Å, hydrogen-bonded; counted from a metastable form of the clean slab; its class is unchecked against measurements", "r²SCAN+rVV10": -1.92, "rev-vdW-DF2": -1.51, "RPBE-D3": -1.47, "HSE06-D3": -2.19, "ωB97M-V": -2.04}, {"member": "hydroxylated monoclinic HfO₂(001), with 7.6 bridging OH per nm²", "note": "0.9 per nm²; Ti bonded to the surface's O at 1.90 Å, hydrogen-bonded; its class is unchecked against measurements", "r²SCAN+rVV10": -2.17, "rev-vdW-DF2": -1.72, "RPBE-D3": -1.48, "HSE06-D3": -2.4, "ωB97M-V": -2.3}], "agreement": {"margin": 0.05, "all methods": {"on_each_member's_sign": {"agree": 4, "disagree": 0}, "on_each_pair's_order": {"agree": 4, "disagree": 1, "too_close_to_tell": 1}}, "rev-vdW-DF2 against r²SCAN+rVV10": {"on_each_member's_sign": {"agree": 4, "disagree": 0}, "on_each_pair's_order": {"agree": 6, "disagree": 0}, "mean_difference": 0.47, "mean_absolute_difference_as_percent_of_the_mean_size": 20.5, "mean_absolute_difference_in_changes_between_members_as_percent_of_their_mean_size": 18.0}, "RPBE-D3 against r²SCAN+rVV10": {"on_each_member's_sign": {"agree": 4, "disagree": 0}, "on_each_pair's_order": {"agree": 4, "disagree": 1, "too_close_to_tell": 1}, "mean_difference": 0.703, "mean_absolute_difference_as_percent_of_the_mean_size": 30.6, "mean_absolute_difference_in_changes_between_members_as_percent_of_their_mean_size": 47.1}, "HSE06-D3 against r²SCAN+rVV10": {"on_each_member's_sign": {"agree": 4, "disagree": 0}, "on_each_pair's_order": {"agree": 6, "disagree": 0}, "mean_difference": -0.237, "mean_absolute_difference_as_percent_of_the_mean_size": 10.4, "mean_absolute_difference_in_changes_between_members_as_percent_of_their_mean_size": 9.3}, "ωB97M-V against r²SCAN+rVV10": {"on_each_member's_sign": {"agree": 4, "disagree": 0}, "on_each_pair's_order": {"agree": 6, "disagree": 0}, "mean_difference": -0.128, "mean_absolute_difference_as_percent_of_the_mean_size": 5.6, "mean_absolute_difference_in_changes_between_members_as_percent_of_their_mean_size": 2.1}}}]}